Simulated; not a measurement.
{"property": "energy of slip along a plane", "host": "ZnS", "host_structure": "wurtzite", "slip": "slip by 1/3[-1 -1 2 3] on (1 1 -2 2)", "series": ["The slip by 1/3[-1 -1 2 3] on (1 1 -2 2) in wurtzite crystals", "Slip in wurtzite ZnS"], "definition": "It's the generalised stacking-fault energy: the excess over the perfect crystal, for each unit of area, as the crystal above a plane slips on that below. Its highest value is the unstable fault energy, and isn't a dislocation's Peierls barrier. On the straight path the atoms and the cell relax only along the normal. On the free path they also relax sideways, at right angles to the vector. No atom relaxes along the vector, and the plane keeps its smallest cell, so a lower route may exist. Where the plane has unlike gaps between its layers of atoms, the curve is for one of them, which the structure shows.", "method": "r²SCAN, with plane waves and PAW, in a leaning periodic cell of 56 atoms with no vacuum, and one slip plane in its 23 Å. The learned potential PET-MAD mapped 187 shifts, up to 2.6 Å to either side of the straight path. Its lowest route gave the free path's starts. The plane waves faded out smoothly about a cutoff of 360 eV, with Gaussian smearing of 0.05 eV, and energies are taken to zero width. It was relaxed on 4×4×1 k-points, and its energy is on 7×7×1. The DFT code's search for lower electronic states ran on each final structure, and included magnetic ones. HSE06, PBEsol and LDA repeated the highest points as single points on r²SCAN's structures, at 300, 300 and 300 eV. The structures were scaled by 0.994 for PBEsol and 0.983 for LDA, which brings the pure host to that functional's own volume. HSE06 took the coarser mesh, and its energies add r²SCAN's change from that to the finer one. There is no spin–orbit coupling, and no vibration or temperature. Neighbours are listed out to 2.85 Å, or to 1.22 times the nearest one's distance if that is more.", "known_errors": "The energy of slip hasn't been checked against measurements. Cells half as long again moved six curves' tops by 0.3% on average. A search on a wider grid, with about four times the points, found no lower unbroken path for any of 20 curves drawn at random.", "geometry_r2SCAN": {"vector_in_the_printed_cells_ang": [0.0, 7.315, 0.0], "its_length_ang": 7.315, "gap_between_the_atomic_planes_ang": 1.217}, "straight_path": {"highest_energy_mJ_per_m2": {"r2SCAN": 1320, "HSE06": 1259, "PBEsol": 1324, "LDA": 1459}, "agreement": "The methods agree on the sign. They span 200, or 15% of their mean size.", "its_share_of_the_vector": 0.73, "steepest_slope_r2SCAN_GPa": 12.63, "curve_r2SCAN": {"share_of_the_vector": [0.062, 0.125, 0.188, 0.25, 0.312, 0.375, 0.438, 0.5, 0.562, 0.625, 0.688, 0.73, 0.75, 0.812, 0.875, 0.938], "energy_mJ_per_m2": [292, 647, 885, 990, 940, 747, 552, 693, 972, 1172, 1296, 1320, 1313, 1207, 906, 372], "restoring_stress_GPa": [8.86, 6.47, 3.86, 0.65, -2.87, -5.07, -1.82, 6.43, 5.23, 3.61, 1.63, -0.08, -0.88, -4.01, -9.48, -12.61], "expansion_along_the_normal_ang": [0.13, 0.3, 0.42, 0.47, 0.41, 0.28, 0.17, 0.24, 0.41, 0.55, 0.68, 0.73, 0.73, 0.64, 0.39, 0.13], "gap_on_the_mesh_eV": [2.95, 2.57, 2.38, 2.33, 2.37, 2.61, 2.99, 2.88, 2.55, 2.31, 2.24, 2.22, 2.22, 2.29, 2.52, 2.97], "shortest_distance_across_the_plane_ang": ["Zn–S 2.18", "Zn–S 2.16", "Zn–S 2.16", "Zn–S 2.17", "Zn–S 2.18", "Zn–S 2.21", "Zn–S 2.33", "Zn–S 2.25", "Zn–S 2.19", "Zn–S 2.17", "Zn–S 2.17", "Zn–S 2.18", "Zn–S 2.18", "Zn–S 2.18", "Zn–S 2.15", "Zn–S 2.16"]}, "at_the_highest_point_r2SCAN": {"on_the_coarser_mesh_mJ_per_m2": 1320, "nearest_inequivalent_atoms": [{"element": "Zn", "height_ang": -2.51, "neighbours_ang": "2 S at 2.324, 1 S at 2.349, 1 S at 2.381", "bader_charge_e": 0.97}, {"element": "S", "height_ang": -1.31, "neighbours_ang": "1 Zn at 2.309, 2 Zn at 2.324", "bader_charge_e": -1.01}, {"element": "Zn", "height_ang": -1.09, "neighbours_ang": "1 S at 2.180, 1 S at 2.224, 1 S at 2.309", "bader_charge_e": 0.93}, {"element": "S", "height_ang": 1.09, "neighbours_ang": "1 Zn at 2.180, 1 Zn at 2.259, 1 Zn at 2.325", "bader_charge_e": -0.97}, {"element": "Zn", "height_ang": 1.45, "neighbours_ang": "2 S at 2.295, 1 S at 2.325", "bader_charge_e": 1.0}, {"element": "S", "height_ang": 2.58, "neighbours_ang": "2 Zn at 2.295, 1 Zn at 2.343, 1 Zn at 2.358", "bader_charge_e": -0.94}], "cell_ang": [[6.594, 0.0, 0.0], [0.0, 7.315, 0.0], [0.0, -1.214, 23.485]], "atoms_ang": ["S 4.396 2.004 0.679", "S 5.495 5.661 0.679", "Zn 1.099 6.332 1.084", "Zn 2.198 2.674 1.084", "S 1.099 1.013 2.301", "S 2.198 4.670 2.301", "Zn 4.396 5.341 2.716", "Zn 5.495 1.683 2.716", "S 4.396 0.022 3.934", "S 5.495 3.680 3.934", "Zn 1.099 4.350 4.327", "Zn 2.198 0.693 4.327", "S 1.099 6.347 5.546", "S 2.198 2.689 5.546", "Zn 4.396 3.360 5.980", "Zn 5.495 -0.298 5.980", "S 4.396 5.356 7.193", "S 5.495 1.698 7.193", "Zn 1.099 2.369 7.554", "Zn 2.198 6.027 7.554", "S 1.099 4.365 8.792", "S 2.198 0.708 8.792", "Zn 4.396 1.378 9.281", "Zn 5.495 5.036 9.281", "S 4.396 3.375 10.475", "S 5.495 -0.283 10.475", "Zn 1.099 0.388 10.698", "Zn 2.198 4.045 10.698", "S 1.099 0.409 12.878", "S 2.198 4.066 12.878", "Zn 4.396 4.737 13.234", "Zn 5.495 1.080 13.234", "S 4.396 -0.582 14.370", "S 5.495 3.076 14.370", "Zn 1.099 3.746 14.826", "Zn 2.198 0.089 14.826", "S 1.099 5.743 16.059", "S 2.198 2.085 16.059", "Zn 4.396 2.756 16.431", "Zn 5.495 6.413 16.431", "S 4.396 4.752 17.647", "S 5.495 1.094 17.647", "Zn 1.099 1.765 18.078", "Zn 2.198 5.423 18.078", "S 1.099 3.761 19.295", "S 2.198 0.104 19.295", "Zn 4.396 0.774 19.688", "Zn 5.495 4.432 19.688", "S 4.396 2.771 20.908", "S 5.495 -0.887 20.908", "Zn 1.099 -0.216 21.323", "Zn 2.198 3.441 21.323", "S 1.099 1.780 22.540", "S 2.198 5.437 22.540", "Zn 4.396 6.108 22.944", "Zn 5.495 2.451 22.944"]}}, "free_path": {"highest_energy_mJ_per_m2": {"r2SCAN": 1195, "HSE06": 1137, "PBEsol": 1205, "LDA": 1341}, "agreement": "The methods agree on the sign. They span 204, or 17% of their mean size.", "its_share_of_the_vector": 0.71, "curve_r2SCAN": {"share_of_the_vector": [0.062, 0.125, 0.188, 0.25, 0.312, 0.375, 0.438, 0.5, 0.562, 0.625, 0.688, 0.71, 0.75, 0.812, 0.875, 0.938], "energy_mJ_per_m2": [267, 610, 845, 948, 912, 732, 493, 566, 898, 1089, 1187, 1195, 1180, 1086, 844, 359], "restoring_stress_GPa": [8.36, 6.33, 3.85, 0.68, -2.38, -5.17, -4.0, 7.54, 5.5, 3.19, 0.93, 0.08, -1.09, -3.18, -8.15, -12.01], "expansion_along_the_normal_ang": [0.1, 0.25, 0.38, 0.47, 0.42, 0.3, 0.21, 0.25, 0.41, 0.54, 0.69, 0.73, 0.75, 0.66, 0.39, 0.14], "move_to_the_side_ang": [0.0, 0.0, 0.0, 0.0, 0.0, 0.0, 0.0, 0.0, 0.0, 0.0, 0.0, 0.0, 0.0, 0.0, 0.0, 0.0], "gap_on_the_mesh_eV": [2.98, 2.65, 2.47, 2.44, 2.44, 2.59, 2.98, 2.93, 2.47, 2.22, 2.25, 2.28, 2.32, 2.41, 2.56, 2.98], "shortest_distance_across_the_plane_ang": ["Zn–S 2.21", "Zn–S 2.19", "Zn–S 2.19", "Zn–S 2.20", "Zn–S 2.20", "Zn–S 2.21", "Zn–S 2.26", "Zn–S 2.22", "Zn–S 2.19", "Zn–S 2.19", "Zn–S 2.21", "Zn–S 2.21", "Zn–S 2.22", "Zn–S 2.21", "Zn–S 2.17", "Zn–S 2.16"]}, "at_the_highest_point_r2SCAN": {"on_the_coarser_mesh_mJ_per_m2": 1195, "nearest_inequivalent_atoms": [{"element": "Zn", "height_ang": -2.44, "neighbours_ang": "1 S at 2.262, 2 S at 2.359, 1 S at 2.377", "bader_charge_e": 0.96}, {"element": "S", "height_ang": -1.2, "neighbours_ang": "2 Zn at 2.261, 1 Zn at 2.359", "bader_charge_e": -0.98}, {"element": "Zn", "height_ang": -1.09, "neighbours_ang": "1 S at 2.215, 1 S at 2.253, 1 S at 2.260", "bader_charge_e": 0.94}, {"element": "S", "height_ang": 1.09, "neighbours_ang": "1 Zn at 2.215, 1 Zn at 2.224, 1 Zn at 2.285", "bader_charge_e": -0.96}, {"element": "S", "height_ang": 1.09, "neighbours_ang": "1 Zn at 2.215, 1 Zn at 2.225, 1 Zn at 2.286", "bader_charge_e": -0.96}, {"element": "Zn", "height_ang": 1.65, "neighbours_ang": "1 S at 2.225, 1 S at 2.273, 1 S at 2.344", "bader_charge_e": 0.98}], "cell_ang": [[6.594, 0.0, 0.0], [0.0, 7.315, 0.0], [0.0, -1.36, 23.488]], "atoms_ang": ["S 4.395 2.004 0.678", "S 5.491 5.661 0.678", "Zn 1.095 6.332 1.086", "Zn 2.197 2.674 1.086", "S 1.098 1.013 2.304", "S 2.194 4.670 2.304", "Zn 4.393 5.341 2.712", "Zn 5.493 1.683 2.712", "S 4.398 0.022 3.931", "S 5.488 3.680 3.931", "Zn 1.092 4.350 4.334", "Zn 2.200 0.693 4.334", "S 1.101 6.347 5.555", "S 2.191 2.689 5.555", "Zn 4.392 3.360 5.970", "Zn 5.494 -0.298 5.970", "S 4.417 5.356 7.188", "S 5.469 1.698 7.188", "Zn 1.068 2.369 7.566", "Zn 2.224 6.027 7.566", "S 1.118 4.365 8.813", "S 2.174 0.708 8.813", "Zn 4.408 1.378 9.271", "Zn 5.477 5.036 9.271", "S 4.579 3.375 10.517", "S 5.307 -0.283 10.516", "Zn 0.869 0.388 10.622", "Zn 2.423 4.045 10.622", "S 1.218 0.263 12.806", "S 2.074 3.920 12.806", "Zn 4.121 4.591 13.361", "Zn 5.766 0.933 13.364", "S 4.472 -0.728 14.390", "S 5.415 2.929 14.391", "Zn 1.013 3.600 14.804", "Zn 2.280 -0.057 14.804", "S 1.134 5.596 16.033", "S 2.158 1.939 16.033", "Zn 4.346 2.609 16.456", "Zn 5.540 6.267 16.456", "S 4.408 4.606 17.659", "S 5.478 0.948 17.659", "Zn 1.088 1.619 18.070", "Zn 2.204 5.276 18.070", "S 1.103 3.615 19.291", "S 2.189 -0.043 19.291", "Zn 4.386 0.628 19.697", "Zn 5.500 4.286 19.697", "S 4.396 2.624 20.914", "S 5.489 -1.033 20.914", "Zn 1.094 -0.363 21.323", "Zn 2.198 3.295 21.323", "S 1.098 1.634 22.541", "S 2.194 5.291 22.541", "Zn 4.392 5.962 22.948", "Zn 5.494 2.304 22.948"]}}, "perfect_crystal_r2SCAN": {"space_group": "P6_3mc (186)", "unstrained_cell_to_which_the_indices_refer": {"a_ang": 3.807, "b_ang": 3.807, "c_ang": 6.246, "alpha": 90.0, "beta": 90.0, "gamma": 120.0}, "bulk_modulus_at_fixed_shape_and_sites_GPa": 78, "unstrained_gap_eV": 2.78, "atoms": [{"element": "S", "neighbours_ang": "4 Zn at 2.335", "bader_charge_e": -0.98}, {"element": "Zn", "neighbours_ang": "4 S at 2.335", "bader_charge_e": 0.98}]}, "run_times": ["r²SCAN relaxation of the perfect crystal, in the DFT code (4 atoms): 10 s on 8 vCPUs (AMD EPYC).", "a search of paths of slip on the learned potential PET-MAD (32 atoms): 51 s on 16 vCPUs (AMD EPYC).", "r²SCAN single points of the perfect crystal, in the DFT code (56 atoms): 197 s on 8 vCPUs (Intel Xeon).", "r²SCAN relaxations and single points along a slip, in the DFT code, 33 runs (56 atoms): 88 to 508 s each on 16 vCPUs (AMD EPYC, Intel Xeon).", "HSE06 single points on r²SCAN's structures, in the DFT code (56 atoms): 430 s on 16 vCPUs (AMD EPYC).", "PBEsol search for the perfect crystal's volume, in the DFT code (4 atoms): 4 s on 8 vCPUs (AMD EPYC).", "PBEsol single points on r²SCAN's structures, in the DFT code (56 atoms): 166 s on 16 vCPUs (AMD EPYC).", "LDA search for the perfect crystal's volume, in the DFT code (4 atoms): 4 s on 8 vCPUs (AMD EPYC).", "LDA single points on r²SCAN's structures, in the DFT code (56 atoms): 284 s on 16 vCPUs (Intel Xeon)."]}